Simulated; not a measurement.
{"subject": "Diffusion of B as an interstitial along the coincidence interface of RuAl(110) with Ti-terminated TiN(111)", "series": ["Interstitials diffusing along the coincidence interface of RuAl(110) with Ti-terminated TiN(111), in which the moving element changes", "Diffusion of B as an interstitial along interfaces of RuAl (CsCl type), in which the liner or cap changes"], "method": "Plane-wave PAW r²SCAN, at a cutoff of 510 eV, with no spin–orbit coupling, zero-point energy, tunnelling or entropy. The periodic cell has 303 sites and one defect, 8.9 Å from its images. Its size is fixed, as are the atoms at its second interface, 12.9 Å away through the RuAl and 9.5 Å on the other side. The perfect crystal's cell has 128 sites, and meshes that are about as dense. A learned potential proposed the defect's forms and the hops between them, some of several atoms at once, from 4.5 Å into the RuAl, where heights are negative, to 1.0 Å beyond the interface. The guest wasn't tried on the sites of the TiN or inside that, where it may lie lower. An optimiser of ours then relaxed on r²SCAN's forces the forms that might be lowest, and the forms and saddles of the lowest routes, aiming at 0.03 eV/Å, on 3 k-points and with a Gaussian smearing of 0.25 eV. Those runs had no spin. Hops in which atoms pass from site to site in a ring round the cell, or that take an antisite about half its width from the rest of the defect, were left out. Each relaxed hop was traced from end to end, in steps that move no atom by more than about 1 Å, so a short one may have no points but its ends and its top. No frequencies were calculated. Each energy is a single point on 17 k-points, with a search for lower electronic states, extrapolated from a smearing of 0.15 eV. There the program solves a few k-points and interpolates to the rest, and the search's trials take a coarser mesh. The other methods are such single points on r²SCAN's deciding structures, on 17 k-points, scaled to their own volume of RuAl: PBEsol (480 eV, lengths × 0.9975) and RPBE (480 eV, lengths × 1.0131). Lengths, charges and moments are r²SCAN's. A route is a chain of hops that carries B on without end, at least partly along the named direction, and its migration barrier is its highest point over that defect's lowest form. Each migration barrier counts from the lowest state in its own cell, so where the interface binds the mover it can have a higher one than the crystal and still carry more.", "known_errors": "In random cases without a gap, a second search, twice as hard and on another potential, changed the easiest direction's value by 0.03 eV on average (2% of the mean value), and by over 0.1 eV in 4 of 32, and the other direction's by 0.02 eV on average (1% of the mean value), and by over 0.1 eV in 3 of 32. In tests, mostly of metals' grain boundaries, a new search in a cell of about twice the area changed the easiest direction's value by 0.15 eV on average (8% of the mean value), and by over 0.1 eV in 7 of 12, and the other direction's by 0.13 eV on average (6% of the mean value), and by over 0.1 eV in 3 of 11. One ordered boundary or interface at 0 K isn't a real one, which is more disordered and has many routes.", "lab_check": "This sort missed its lab check, of activation energies along wires' interfaces. Differences between liners or caps were off by 0.39 eV, or 128% of their measured size. Real liners and caps are often amorphous, and ours are crystals.", "clean_interface": {"method": "r²SCAN", "surface_cells_of_wire_and_partner": [13, 21], "angle_between_their_shortest_lattice_vectors_deg": 11.3, "wire_strain_percent": 0, "partner_principal_strains_percent": [1.7, -1.2], "wire_thickness_A": 12.9, "partner_thickness_A": 9.5, "wire_atoms_in_a_full_layer": 26, "wire_atoms_added_at_the_interface": 0, "wires_outer_layers": [{"atoms": 26, "spacing_from_the_partners_first_layer_A": 2.29}], "pairs_across_the_interface": {"Al-N": {"shortest_A": 3.57}, "Al-Ti": {"shortest_A": 2.63, "within_3.37_A": {"pairs_per_nm2": 20.8, "mean_A": 2.97}}, "Ru-N": {"shortest_A": 3.34}, "Ru-Ti": {"shortest_A": 2.37, "within_3.67_A": {"pairs_per_nm2": 28.1, "mean_A": 2.94}}}, "work_of_separation_J_m2": 4.7, "work_of_parting_one_layer_within_the_wire_J_m2": 4.18, "found_by": "learned potentials' searches over translations and the number of the wire's formula units, with the lowest forms relaxed in r²SCAN. The orientation and termination were chosen, and the interface was kept sharp."}, "in_the_perfect_crystal": [{"defect": "B as an interstitial", "searched": {"PET-MAD": {"starts": 23, "forms": 2, "paths": 13}, "r²SCAN": {"forms": 1, "paths": 1, "further_tops_looked_at": 1}}, "forms": [{"form": "A", "B": {"neighbours_A": {"Al": [1.97, 1.97], "Ru": [2.04, 2.04, 2.04, 2.04]}, "next_atom_beyond_those_A": 3.35, "Voronoi_volume_A3": 8.2, "Bader_charge_e": -1.06}, "over_the_lowest_form_eV": {"r²SCAN": 0.0}}], "main_hops": [{"hop": 1, "between_forms": ["A", "A"], "atoms_that_move_A": [["B", 2.11]], "B_at_the_top": {"neighbours_A": {"Ru": [1.83, 2.1, 2.36, 2.37], "Al": [1.92, 2.43, 2.43]}, "next_atom_beyond_those_A": 2.8, "Voronoi_volume_A3": 9.4, "Bader_charge_e": -0.55}, "top_over_its_two_ends_eV": {"r²SCAN": [1.38, 1.38]}, "top_over_the_lowest_form_eV": {"r²SCAN": 1.38}}], "lowest_route_in_any_direction": {"hops_in_a_repeat": 2, "repeat_A": 2.98, "highest_hop": 1, "migration_barrier_eV": {"r²SCAN": 1.38, "PBEsol": 1.37, "RPBE": 1.3}}}], "at_the_interface": [{"defect": "B as an interstitial", "searched": {"PET-MAD": {"starts": 224, "forms": 61, "paths": 597}, "r²SCAN": {"forms": 10, "paths": 8}}, "forms": [{"form": "A", "B": {"height_A": -0.28, "neighbours_A": {"Al": [2.05, 2.11], "Ru": [2.09, 2.26], "Ti": [2.19, 2.22, 2.37]}, "next_atom_beyond_those_A": 2.98, "Voronoi_volume_A3": 9.5, "Bader_charge_e": -1.79}, "over_the_lowest_form_eV": {"r²SCAN": 0.0}}, {"form": "B", "B": {"height_A": -0.09, "neighbours_A": {"Ru": [1.95, 2.03], "Al": [2.05], "Ti": [2.12, 2.15, 2.22]}, "next_atom_beyond_those_A": 2.95, "Voronoi_volume_A3": 9.1, "Bader_charge_e": -1.29}, "over_the_lowest_form_eV": {"r²SCAN": 0.05}}, {"form": "C", "B": {"height_A": -0.11, "neighbours_A": {"Ru": [1.92, 1.99], "Ti": [2.11, 2.21, 2.21], "Al": [2.13]}, "next_atom_beyond_those_A": 2.92, "Voronoi_volume_A3": 9.3, "Bader_charge_e": -1.15}, "over_the_lowest_form_eV": {"r²SCAN": 0.13}}, {"form": "D", "B": {"height_A": -0.39, "neighbours_A": {"Al": [2.04, 2.1], "Ru": [2.1, 2.1], "Ti": [2.2, 2.35, 2.49]}, "next_atom_beyond_those_A": 2.76, "Voronoi_volume_A3": 9.5, "Bader_charge_e": -1.62}, "over_the_lowest_form_eV": {"r²SCAN": 0.56}}, {"form": "E", "B": {"height_A": -0.13, "neighbours_A": {"Ru": [1.92, 1.97], "Al": [2.12], "Ti": [2.13, 2.22, 2.28]}, "next_atom_beyond_those_A": 2.53, "Voronoi_volume_A3": 9.2, "Bader_charge_e": -1.12}, "over_the_lowest_form_eV": {"r²SCAN": 0.59}}, {"form": "F", "B": {"height_A": -0.17, "neighbours_A": {"Ru": [1.91, 1.99], "Ti": [2.17, 2.23, 2.26], "Al": [2.32]}, "next_atom_beyond_those_A": 2.65, "Voronoi_volume_A3": 9.9}, "over_the_lowest_form_eV": {"r²SCAN": 0.66}}, {"form": "G", "B": {"height_A": -0.31, "neighbours_A": {"Al": [2.04, 2.08], "Ti": [2.15, 2.18], "Ru": [2.16, 2.19]}, "next_atom_beyond_those_A": 2.84, "Voronoi_volume_A3": 9.9, "Bader_charge_e": -1.63}, "over_the_lowest_form_eV": {"r²SCAN": 1.25}}], "main_hops": [{"hop": 1, "between_forms": ["F", "D"], "atoms_that_move_A": [["B", 2.04]], "B_at_the_top": {"height_A": -0.24, "neighbours_A": {"Ru": [1.92], "Al": [2.03, 2.38], "Ti": [2.06, 2.18]}, "next_atom_beyond_those_A": 2.74, "Voronoi_volume_A3": 10.3}, "top_over_its_two_ends_eV": {"r²SCAN": [1.19, 1.29]}, "top_over_the_lowest_form_eV": {"r²SCAN": 1.85}}, {"hop": 2, "between_forms": ["E", "D"], "atoms_that_move_A": [["B", 3.04]], "B_at_the_top": {"height_A": -0.18, "neighbours_A": {"Ru": [1.88], "Ti": [2.06, 2.24, 2.42], "Al": [2.09]}, "next_atom_beyond_those_A": 2.56, "Voronoi_volume_A3": 10.4}, "top_over_its_two_ends_eV": {"r²SCAN": [1.31, 1.34]}, "top_over_the_lowest_form_eV": {"r²SCAN": 1.9}}, {"hop": 3, "between_forms": ["C", "G"], "atoms_that_move_A": [["B", 2.28]], "B_at_the_top": {"height_A": -0.22, "neighbours_A": {"Ru": [1.94], "Al": [1.99, 2.35], "Ti": [2.1, 2.29, 2.37]}, "next_atom_beyond_those_A": 2.65, "Voronoi_volume_A3": 9.9, "Bader_charge_e": -1.57}, "top_over_its_two_ends_eV": {"r²SCAN": [1.8, 0.67]}, "top_over_the_lowest_form_eV": {"r²SCAN": 1.93}}, {"hop": 4, "between_forms": ["A", "C"], "atoms_that_move_A": [["B", 2.97]], "B_at_the_top": {"height_A": -0.22, "neighbours_A": {"Ru": [1.87], "Ti": [2.04], "Al": [2.12]}, "next_atom_beyond_those_A": 2.37, "Voronoi_volume_A3": 10.4}, "top_over_its_two_ends_eV": {"r²SCAN": [2.04, 1.92]}, "top_over_the_lowest_form_eV": {"r²SCAN": 2.04}}], "lowest_route_along_[001]": {"hops_in_a_repeat": 8, "repeat_A": {"[001]": 2.98, "[1-10]": 8.44}, "highest_hop": 4, "migration_barrier_eV": {"r²SCAN": 2.04, "PBEsol": 1.96, "RPBE": 1.84}}, "lowest_route_along_[1-10]": {"hops_in_a_repeat": 8, "repeat_A": {"[001]": 2.98, "[1-10]": 8.44}, "highest_hop": 4, "migration_barrier_eV": {"r²SCAN": 2.04, "PBEsol": 1.96, "RPBE": 1.84}}}], "result": {"in the perfect crystal": {"migration_barrier_eV": {"r²SCAN": 1.38, "PBEsol": 1.37, "RPBE": 1.3}}, "along [001]": {"migration_barrier_eV": {"r²SCAN": 2.04, "PBEsol": 1.96, "RPBE": 1.84}}, "along [1-10]": {"migration_barrier_eV": {"r²SCAN": 2.04, "PBEsol": 1.96, "RPBE": 1.84}}, "segregation_energy_eV_negative_if_bound": {"r²SCAN": -1.05, "PBEsol": -1.07, "RPBE": -0.99}, "easiest_top_over_the_lowest_state_in_the_perfect_crystal_eV": {"r²SCAN": 1.0, "PBEsol": 0.88, "RPBE": 0.86}, "easiest_direction_less_the_perfect_crystal_eV": {"r²SCAN": 0.67, "PBEsol": 0.59, "RPBE": 0.55}, "agreement": "The methods agree on the sign. In r²SCAN, PBEsol and RPBE the migration barrier is higher along the interface. They span 0.12 eV, or 18% of the largest.", "with_the_segregation_energy_counted": {"about": "That difference plus the segregation energy is the change in the activation energy of the flux that this defect carries, while it's dilute and in equilibrium with the perfect crystal. A strongly bound one soon fills its sites, and then gains less. Another defect may carry more.", "easiest_direction_less_the_perfect_crystal_eV": {"r²SCAN": -0.38, "PBEsol": -0.49, "RPBE": -0.44}, "agreement": "The methods agree on the sign. In r²SCAN, PBEsol and RPBE that flux has a lower activation energy along the interface. They span 0.11 eV, or 22% of the largest."}, "log10_rates": {"about": "The common logarithm of (kT/h) exp(−E/kT), per second, with that migration barrier as E. The prefactor is assumed, and entropies and correlation are left out, so it may be off by a few powers of ten. It's for a defect that is already there.", "at_100_C": {"easiest direction": {"r²SCAN": -14.7, "PBEsol": -13.6, "RPBE": -12.0, "spread": 2.7}, "perfect crystal": {"r²SCAN": -5.7, "PBEsol": -5.6, "RPBE": -4.7, "spread": 1.0}}, "at_400_C": {"easiest direction": {"r²SCAN": -2.1, "PBEsol": -1.5, "RPBE": -0.6, "spread": 1.5}, "perfect crystal": {"r²SCAN": 2.8, "PBEsol": 2.9, "RPBE": 3.4, "spread": 0.6}}}}, "structures": {"of": "B as an interstitial, at the interface, relaxed in r²SCAN", "cell_A": [[-2.9827, 8.4365, 0.0], [-17.8964, -4.2182, 0.0], [0.049, 0.2962, 22.4024]], "interface_at_z_A": 11.2, "symbols": "Ru Al Ru Al Ru Al Ru Al Ru Al Ru Al Ru Al Ru Al Ru Al Ru Al Ru Al Ru Al Ru Al N N N N N N N N N N N N N N N N N N N N N Ti Ti Ti Ti Ti Ti Ti Ti Ti Ti Ti Ti Ti Ti Ti Ti Ti Ti Ti Ti Ti Ru Al Ru Al Ru Al Ru Al Ru Al Ru Al Ru Al Ru Al Ru Al Ru Al Ru Al Ru Al Ru Al Ru Al Ru Al Ru Al Ru Al Ru Al Ru Al Ru Al Ru Al Ru Al Ru Al Ru Al Ru Al Ru Al Ru Al Ru Al Ru Al Ru Al Ru Al Ru Al Ru Al Ru Al Ru Al Ru Al Ru Al Ru Al Ru Al Ru Al Ru Al Ru Al Ru Al Ru Al Ru Al Ru Al Ru Al Ru Al Ru Al Ru Al Ru Al Ru Al Ru Al Ru Al Ru Al Ru Al Ru Al Ru Al Ru Al Ru Al Ru Al Ru Al Ru Al Ru Al Ru Al Ti Ti Ti Ti Ti Ti Ti Ti Ti Ti Ti Ti Ti Ti Ti Ti Ti Ti Ti Ti Ti N N N N N N N N N N N N N N N N N N N N N Ti Ti Ti Ti Ti Ti Ti Ti Ti Ti Ti Ti Ti Ti Ti Ti Ti Ti Ti Ti Ti N N N N N N N N N N N N N N N N N N N N N Ti Ti Ti Ti Ti Ti Ti Ti Ti Ti Ti Ti Ti Ti Ti Ti Ti Ti Ti Ti Ti B", "lowest_form_A": [[2.46, -3.58, 21.7], [4.03, -1.59, 21.94], [2.43, 0.59, 21.65], [6.95, -5.81, 21.9], [5.5, -3.69, 21.69], [7.13, -1.67, 21.92], [5.54, 0.42, 21.64], [10.02, -5.96, 21.93], [8.54, -3.8, 21.67], [10.15, -1.69, 21.92], [8.69, 0.41, 21.73], [10.09, 2.45, 22.09], [11.52, -3.85, 21.67], [13.08, -1.67, 21.99], [11.71, 0.44, 21.82], [12.99, 2.6, 22.22], [14.39, -3.86, 21.79], [15.88, -1.57, 22.02], [14.58, 0.6, 21.77], [15.89, 2.76, 22.1], [17.24, -3.67, 21.85], [18.79, -1.5, 21.97], [17.43, 0.62, 21.72], [0.96, -1.46, 21.97], [20.23, -3.58, 21.75], [3.88, -5.7, 21.92], [9.23, -0.11, 18.36], [12.22, -0.7, 18.42], [15.25, -1.31, 18.45], [4.32, -1.76, 18.39], [7.28, -2.34, 18.38], [10.26, -2.91, 18.4], [13.26, -3.51, 18.44], [16.29, -4.15, 18.46], [17.26, 0.86, 18.39], [2.36, -3.97, 18.36], [5.34, -4.56, 18.34], [8.31, -5.13, 18.35], [11.27, -5.74, 18.42], [11.25, 2.1, 18.47], [14.26, 1.48, 18.45], [18.28, -1.94, 18.45], [3.39, -6.77, 18.4], [6.34, -7.37, 18.36], [6.27, 0.48, 18.34], [16.31, 3.66, 18.43], [1.38, -1.17, 18.41], [7.88, 1.0, 19.54], [10.84, 0.4, 19.61], [13.87, -0.18, 19.61], [3.0, -0.6, 19.55], [5.92, -1.18, 19.51], [8.88, -1.78, 19.5], [11.91, -2.39, 19.59], [14.98, -3.02, 19.61], [15.96, 1.95, 19.55], [18.94, 1.32, 19.56], [4.02, -3.47, 19.6], [6.99, -4.0, 19.59], [9.95, -4.54, 19.56], [12.9, -5.14, 19.56], [12.93, 2.61, 19.59], [16.93, -0.79, 19.58], [20.0, -1.41, 19.52], [5.09, -6.22, 19.53], [7.98, -6.8, 19.52], [18.03, -3.61, 19.62], [17.98, 4.23, 19.57], [2.45, -1.85, 1.56], [3.96, 0.22, 1.49], [5.43, -6.09, 1.53], [6.96, -4.03, 1.49], [5.48, -1.9, 1.54], [6.99, 0.17, 1.5], [8.45, -6.15, 1.52], [9.97, -4.06, 1.5], [8.49, -1.94, 1.55], [9.99, 0.15, 1.6], [11.45, -6.18, 1.6], [12.92, -4.04, 1.6], [11.46, -1.94, 1.6], [12.97, 0.19, 1.65], [11.44, 2.28, 1.73], [15.86, -3.99, 1.67], [14.42, -1.9, 1.64], [15.91, 0.24, 1.62], [14.42, 2.36, 1.74], [18.83, -3.94, 1.62], [17.37, -1.85, 1.63], [18.85, 0.27, 1.54], [17.37, 2.39, 1.64], [3.92, -8.16, 1.53], [2.43, -6.05, 1.59], [3.94, -3.97, 1.5], [2.47, 0.24, 3.63], [6.95, -6.11, 3.64], [5.45, -4.0, 3.61], [6.96, -1.9, 3.65], [5.46, 0.21, 3.62], [9.94, -6.12, 3.68], [8.46, -4.01, 3.6], [9.96, -1.9, 3.7], [8.45, 0.2, 3.66], [9.92, 2.32, 3.77], [11.43, -4.01, 3.67], [12.92, -1.9, 3.75], [11.44, 0.21, 3.73], [12.92, 2.34, 3.83], [14.4, -4.0, 3.74], [15.89, -1.88, 3.77], [14.41, 0.23, 3.74], [15.91, 2.35, 3.8], [17.38, -3.98, 3.75], [18.87, -1.87, 3.74], [17.39, 0.24, 3.71], [0.98, -1.87, 3.72], [20.37, -3.97, 3.69], [3.95, -6.1, 3.68], [2.46, -3.98, 3.64], [3.96, -1.88, 3.66], [5.47, -6.11, 5.76], [6.97, -4.0, 5.65], [5.45, -1.89, 5.75], [6.95, 0.22, 5.74], [8.46, -6.1, 5.76], [9.95, -3.98, 5.72], [8.44, -1.87, 5.77], [9.92, 0.24, 5.8], [11.42, -6.09, 5.83], [12.9, -3.98, 5.82], [11.42, -1.86, 5.84], [12.9, 0.24, 5.84], [11.41, 2.35, 5.89], [15.89, -3.98, 5.86], [14.39, -1.88, 5.88], [15.87, 0.23, 5.81], [14.4, 2.35, 5.9], [18.89, -3.99, 5.83], [17.39, -1.88, 5.87], [18.91, 0.22, 5.8], [17.4, 2.33, 5.86], [1.0, 0.22, 5.78], [2.48, -6.12, 5.82], [3.93, -4.0, 5.72], [2.47, -1.89, 5.8], [3.97, 0.22, 5.73], [5.49, -4.02, 7.74], [6.91, -1.85, 7.84], [5.46, 0.23, 7.86], [9.94, -6.07, 7.9], [8.44, -3.95, 7.76], [9.88, -1.82, 7.91], [8.41, 0.27, 7.9], [9.9, 2.39, 8.0], [11.41, -3.93, 7.9], [12.88, -1.83, 8.01], [11.38, 0.27, 7.95], [12.89, 2.36, 8.01], [14.38, -3.96, 7.97], [15.88, -1.89, 8.01], [14.38, 0.25, 7.96], [15.91, 2.34, 8.0], [17.4, -4.0, 7.97], [18.91, -1.92, 7.97], [17.35, 0.2, 7.87], [1.01, -1.92, 7.95], [20.42, -4.01, 7.93], [4.02, -6.14, 7.88], [2.48, -4.05, 7.94], [3.96, -1.91, 7.87], [2.5, 0.19, 7.89], [7.0, -6.12, 7.82], [5.39, -1.92, 10.11], [6.86, 0.3, 9.92], [8.52, -5.96, 10.12], [9.85, -3.83, 9.82], [8.22, -1.82, 10.09], [9.78, 0.31, 9.99], [11.39, -5.96, 10.24], [12.88, -3.85, 9.98], [11.24, -1.78, 10.18], [12.8, 0.3, 9.98], [11.37, 2.41, 10.24], [15.91, -4.03, 10.0], [14.38, -1.79, 10.27], [15.86, 0.24, 9.97], [14.41, 2.33, 10.22], [19.01, -4.05, 9.98], [17.41, -2.02, 10.26], [18.61, 0.09, 9.89], [17.43, 2.29, 10.2], [1.11, 0.18, 9.94], [2.66, -6.1, 10.13], [4.25, -4.12, 9.79], [2.5, -2.05, 10.15], [4.05, 0.19, 9.88], [5.7, -6.16, 10.07], [6.96, -3.97, 9.69], [12.93, 2.61, 12.33], [15.9, 2.08, 12.32], [18.92, 1.44, 12.34], [8.02, 1.01, 12.32], [11.04, 0.4, 12.42], [14.0, -0.2, 12.4], [16.9, -0.8, 12.38], [19.83, -1.36, 12.38], [3.0, -0.6, 12.33], [6.06, -1.2, 12.31], [9.09, -1.78, 12.3], [12.04, -2.39, 12.37], [14.92, -3.02, 12.39], [17.81, -3.6, 12.38], [17.82, 4.24, 12.41], [3.96, -3.34, 12.4], [6.99, -3.99, 12.32], [10.01, -4.68, 12.35], [12.96, -5.28, 12.35], [4.89, -6.22, 12.3], [7.93, -6.81, 12.3], [12.64, 0.95, 13.54], [15.59, 0.38, 13.53], [18.53, -0.23, 13.54], [7.71, -0.68, 13.5], [10.69, -1.27, 13.55], [13.65, -1.86, 13.58], [16.57, -2.45, 13.56], [19.51, -3.06, 13.52], [2.67, -2.24, 13.53], [5.69, -2.86, 13.48], [8.67, -3.48, 13.44], [11.64, -4.08, 13.5], [14.59, -4.69, 13.56], [14.58, 3.17, 13.57], [17.56, 2.57, 13.55], [3.63, -5.05, 13.52], [6.62, -5.68, 13.45], [9.64, -6.31, 13.47], [9.66, 1.53, 13.51], [1.64, 0.54, 13.46], [4.67, -0.08, 13.46], [11.3, 2.08, 14.73], [14.26, 1.49, 14.72], [17.23, 0.92, 14.72], [6.32, 0.48, 14.67], [9.32, -0.13, 14.72], [12.31, -0.72, 14.76], [15.27, -1.33, 14.76], [18.23, -1.94, 14.74], [1.35, -1.11, 14.7], [4.36, -1.73, 14.68], [7.35, -2.36, 14.66], [10.32, -2.94, 14.69], [13.26, -3.54, 14.74], [16.23, -4.14, 14.77], [16.24, 3.7, 14.75], [2.31, -3.92, 14.74], [5.33, -4.54, 14.68], [8.31, -5.15, 14.67], [11.31, -5.76, 14.7], [3.32, -6.76, 14.69], [6.29, -7.36, 14.64], [10.95, 0.42, 15.98], [13.93, -0.18, 16.0], [16.92, -0.79, 15.98], [5.99, -1.2, 15.92], [8.97, -1.8, 15.94], [11.95, -2.4, 15.98], [14.93, -3.0, 16.01], [17.91, -3.6, 16.0], [18.91, 1.42, 15.96], [4.0, -3.41, 15.93], [6.98, -4.01, 15.91], [9.96, -4.61, 15.93], [12.95, -5.21, 15.98], [12.94, 2.63, 16.01], [15.92, 2.02, 15.99], [19.9, -1.4, 15.96], [5.0, -6.23, 15.92], [7.98, -6.83, 15.91], [7.97, 1.02, 15.94], [17.92, 4.23, 15.96], [3.01, -0.6, 15.93], [9.61, 1.56, 17.22], [12.58, 0.97, 17.26], [15.57, 0.34, 17.24], [4.65, -0.06, 17.16], [7.62, -0.66, 17.15], [10.61, -1.26, 17.19], [13.61, -1.86, 17.24], [16.61, -2.47, 17.27], [17.61, 2.54, 17.21], [2.68, -2.3, 17.2], [5.66, -2.87, 17.19], [8.62, -3.46, 17.18], [11.6, -4.06, 17.21], [14.6, -4.67, 17.24], [14.61, 3.16, 17.24], [18.56, -0.28, 17.21], [3.68, -5.1, 17.17], [6.67, -5.69, 17.15], [9.64, -6.28, 17.17], [19.59, -3.08, 17.23], [1.69, 0.54, 17.2], [2.48, -3.99, 10.93]], "top_of_the_easiest_route_A": [[2.46, -3.58, 21.7], [4.03, -1.59, 21.94], [2.43, 0.59, 21.65], [6.95, -5.81, 21.9], [5.5, -3.69, 21.69], [7.13, -1.67, 21.92], [5.54, 0.42, 21.64], [10.02, -5.96, 21.93], [8.54, -3.8, 21.67], [10.15, -1.69, 21.92], [8.69, 0.41, 21.73], [10.09, 2.45, 22.09], [11.52, -3.85, 21.67], [13.08, -1.67, 21.99], [11.71, 0.44, 21.82], [12.99, 2.6, 22.22], [14.39, -3.86, 21.79], [15.88, -1.57, 22.02], [14.58, 0.6, 21.77], [15.89, 2.76, 22.1], [17.24, -3.67, 21.85], [18.79, -1.5, 21.97], [17.43, 0.62, 21.72], [0.96, -1.46, 21.97], [20.23, -3.58, 21.75], [3.88, -5.7, 21.92], [9.23, -0.11, 18.36], [12.22, -0.7, 18.42], [15.25, -1.31, 18.45], [4.32, -1.76, 18.39], [7.28, -2.34, 18.38], [10.26, -2.91, 18.4], [13.26, -3.51, 18.44], [16.29, -4.15, 18.46], [17.26, 0.86, 18.39], [2.36, -3.97, 18.36], [5.34, -4.56, 18.34], [8.31, -5.13, 18.35], [11.27, -5.74, 18.42], [11.25, 2.1, 18.47], [14.26, 1.48, 18.45], [18.28, -1.94, 18.45], [3.39, -6.77, 18.4], [6.34, -7.37, 18.36], [6.27, 0.48, 18.34], [16.31, 3.66, 18.43], [1.38, -1.17, 18.41], [7.88, 1.0, 19.54], [10.84, 0.4, 19.61], [13.87, -0.18, 19.61], [3.0, -0.6, 19.55], [5.92, -1.18, 19.51], [8.88, -1.78, 19.5], [11.91, -2.39, 19.59], [14.98, -3.02, 19.61], [15.96, 1.95, 19.55], [18.94, 1.32, 19.56], [4.02, -3.47, 19.6], [6.99, -4.0, 19.59], [9.95, -4.54, 19.56], [12.9, -5.14, 19.56], [12.93, 2.61, 19.59], [16.93, -0.79, 19.58], [20.0, -1.41, 19.52], [5.09, -6.22, 19.53], [7.98, -6.8, 19.52], [18.03, -3.61, 19.62], [17.98, 4.23, 19.57], [2.44, -1.84, 1.55], [3.95, 0.24, 1.48], [5.42, -6.08, 1.53], [6.96, -4.01, 1.49], [5.47, -1.89, 1.53], [6.98, 0.18, 1.5], [8.45, -6.13, 1.52], [9.96, -4.05, 1.51], [8.48, -1.93, 1.55], [9.98, 0.16, 1.6], [11.44, -6.16, 1.6], [12.9, -4.03, 1.6], [11.45, -1.92, 1.6], [12.96, 0.2, 1.66], [11.42, 2.29, 1.73], [15.84, -3.98, 1.67], [14.4, -1.89, 1.64], [15.89, 0.25, 1.62], [14.4, 2.37, 1.73], [18.81, -3.93, 1.61], [17.35, -1.84, 1.63], [18.83, 0.28, 1.54], [17.35, 2.4, 1.62], [3.91, -8.15, 1.52], [2.42, -6.04, 1.58], [3.93, -3.95, 1.5], [2.45, 0.26, 3.61], [6.94, -6.08, 3.63], [5.43, -3.97, 3.6], [6.94, -1.88, 3.65], [5.45, 0.24, 3.61], [9.92, -6.1, 3.68], [8.44, -3.99, 3.61], [9.93, -1.88, 3.71], [8.43, 0.22, 3.67], [9.9, 2.34, 3.78], [11.41, -3.99, 3.68], [12.89, -1.88, 3.76], [11.41, 0.22, 3.74], [12.89, 2.35, 3.83], [14.37, -3.98, 3.74], [15.86, -1.86, 3.77], [14.38, 0.24, 3.75], [15.86, 2.37, 3.77], [17.35, -3.96, 3.74], [18.83, -1.85, 3.73], [17.36, 0.26, 3.7], [0.95, -1.84, 3.68], [20.33, -3.95, 3.67], [3.92, -6.07, 3.66], [2.43, -3.96, 3.63], [3.94, -1.86, 3.63], [5.43, -6.06, 5.73], [6.92, -3.96, 5.67], [5.42, -1.85, 5.74], [6.91, 0.26, 5.75], [8.42, -6.06, 5.76], [9.91, -3.95, 5.74], [8.4, -1.84, 5.78], [9.88, 0.27, 5.82], [11.38, -6.06, 5.84], [12.87, -3.96, 5.83], [11.38, -1.84, 5.85], [12.87, 0.26, 5.86], [11.37, 2.37, 5.9], [15.85, -3.96, 5.86], [14.36, -1.85, 5.89], [15.85, 0.25, 5.84], [14.37, 2.37, 5.89], [18.85, -3.95, 5.81], [17.34, -1.86, 5.87], [18.85, 0.25, 5.79], [17.32, 2.36, 5.78], [0.95, 0.26, 5.74], [2.43, -6.07, 5.8], [3.9, -3.96, 5.7], [2.44, -1.84, 5.73], [3.94, 0.27, 5.7], [5.4, -3.95, 7.76], [6.83, -1.81, 7.85], [5.4, 0.28, 7.86], [9.88, -6.02, 7.92], [8.38, -3.89, 7.79], [9.82, -1.78, 7.92], [8.34, 0.3, 7.93], [9.85, 2.42, 8.01], [11.35, -3.9, 7.92], [12.83, -1.81, 8.01], [11.33, 0.3, 7.96], [12.86, 2.38, 8.02], [14.35, -3.93, 7.98], [15.85, -1.86, 8.02], [14.34, 0.27, 7.97], [15.87, 2.34, 7.98], [17.37, -3.98, 7.95], [18.87, -1.87, 7.94], [17.34, 0.22, 7.93], [0.89, -1.89, 7.73], [20.35, -3.99, 7.89], [3.96, -6.09, 7.83], [2.45, -3.96, 7.9], [3.9, -1.84, 7.81], [2.46, 0.28, 7.82], [6.95, -6.04, 7.8], [5.06, -1.96, 10.18], [6.75, 0.35, 9.94], [8.44, -5.9, 10.12], [9.76, -3.78, 9.84], [8.08, -1.76, 10.14], [9.73, 0.34, 10.0], [11.33, -5.93, 10.25], [12.84, -3.83, 9.99], [11.17, -1.77, 10.2], [12.75, 0.31, 10.0], [11.34, 2.44, 10.24], [15.92, -3.98, 10.0], [14.34, -1.77, 10.28], [15.85, 0.25, 9.97], [14.38, 2.34, 10.22], [18.96, -4.06, 9.96], [17.44, -1.93, 10.24], [18.85, 0.18, 9.94], [17.4, 2.29, 10.17], [1.0, 0.44, 9.88], [2.52, -6.12, 10.11], [4.1, -4.25, 9.81], [2.13, -1.66, 9.85], [3.97, 0.27, 9.86], [5.66, -6.09, 10.05], [6.85, -3.88, 9.71], [12.94, 2.62, 12.32], [15.91, 2.08, 12.31], [18.95, 1.47, 12.41], [8.03, 0.99, 12.32], [11.04, 0.4, 12.42], [14.0, -0.2, 12.39], [16.94, -0.78, 12.35], [19.86, -1.38, 12.35], [3.04, -0.68, 12.31], [6.07, -1.23, 12.31], [9.09, -1.79, 12.3], [12.04, -2.38, 12.38], [14.93, -3.02, 12.39], [17.83, -3.6, 12.38], [17.86, 4.21, 12.38], [4.09, -3.45, 12.56], [7.05, -4.03, 12.34], [10.03, -4.69, 12.35], [12.97, -5.28, 12.35], [4.94, -6.25, 12.32], [7.97, -6.85, 12.29], [12.65, 0.96, 13.53], [15.61, 0.38, 13.52], [18.56, -0.23, 13.52], [7.72, -0.69, 13.51], [10.7, -1.27, 13.55], [13.66, -1.85, 13.58], [16.58, -2.45, 13.54], [19.53, -3.07, 13.5], [2.71, -2.28, 13.59], [5.76, -2.87, 13.52], [8.7, -3.49, 13.45], [11.65, -4.08, 13.5], [14.6, -4.68, 13.56], [14.59, 3.18, 13.56], [17.58, 2.57, 13.55], [3.64, -5.12, 13.54], [6.66, -5.71, 13.46], [9.66, -6.32, 13.47], [9.67, 1.53, 13.51], [1.69, 0.5, 13.45], [4.69, -0.11, 13.47], [11.31, 2.08, 14.73], [14.27, 1.49, 14.72], [17.24, 0.9, 14.72], [6.34, 0.47, 14.68], [9.33, -0.13, 14.73], [12.32, -0.72, 14.76], [15.28, -1.33, 14.75], [18.25, -1.93, 14.72], [1.38, -1.13, 14.71], [4.37, -1.74, 14.72], [7.37, -2.37, 14.67], [10.33, -2.95, 14.69], [13.27, -3.54, 14.74], [16.25, -4.14, 14.77], [16.26, 3.7, 14.74], [2.33, -3.95, 14.75], [5.36, -4.58, 14.72], [8.33, -5.17, 14.68], [11.32, -5.77, 14.7], [3.34, -6.78, 14.69], [6.32, -7.39, 14.64], [10.96, 0.42, 15.98], [13.94, -0.18, 16.0], [16.92, -0.8, 15.98], [6.0, -1.21, 15.93], [8.99, -1.8, 15.94], [11.96, -2.4, 15.98], [14.94, -2.99, 16.0], [17.92, -3.6, 15.99], [18.92, 1.41, 15.97], [4.02, -3.43, 15.96], [7.01, -4.03, 15.92], [9.97, -4.61, 15.94], [12.95, -5.21, 15.98], [12.95, 2.63, 16.0], [15.93, 2.03, 15.98], [19.91, -1.42, 15.96], [5.01, -6.25, 15.93], [7.99, -6.84, 15.91], [7.98, 1.01, 15.94], [17.93, 4.21, 15.96], [3.02, -0.61, 15.94], [9.62, 1.56, 17.22], [12.59, 0.98, 17.26], [15.58, 0.34, 17.24], [4.66, -0.06, 17.16], [7.62, -0.66, 17.15], [10.61, -1.26, 17.19], [13.61, -1.86, 17.24], [16.61, -2.47, 17.27], [17.61, 2.53, 17.22], [2.69, -2.3, 17.21], [5.66, -2.88, 17.2], [8.63, -3.46, 17.19], [11.6, -4.06, 17.22], [14.6, -4.67, 17.24], [14.62, 3.16, 17.24], [18.57, -0.28, 17.21], [3.68, -5.1, 17.18], [6.68, -5.69, 17.15], [9.64, -6.28, 17.17], [19.59, -3.08, 17.23], [1.69, 0.53, 17.2], [2.93, -2.92, 10.98]]}, "run_times": ["search for forms and paths on the learned potential PET-MAD (304 atoms): 13,388 s on 16 vCPUs (AMD EPYC).", "force constants on the learned potential PET-MAD, from which DFT's optimiser starts, 8 runs (304 atoms): 95 to 450 s each on 8 vCPUs (AMD EPYC, Intel Xeon).", "r²SCAN relaxations of forms, paths and saddles in the DFT code, 8 runs (304 atoms): 21 to 142 s each on one H100.", "search for forms and paths on the learned potential PET-MAD, 7 runs (129 to 304 atoms): 4 to 653 s each on 8 vCPUs (AMD EPYC, Intel Xeon).", "r²SCAN single point, with a search for lower electronic states, in the DFT code, 13 runs (129 to 304 atoms): 34 to 117 s each on one H100.", "PBEsol stresses of the perfect crystal, for its lattice, in the DFT code (2 atoms): 5 s on 16 vCPUs (AMD EPYC).", "PBEsol single point, with a search for lower electronic states, in the DFT code, 5 runs (129 to 304 atoms): 21 to 45 s each on one H100.", "RPBE stresses of the perfect crystal, for its lattice, in the DFT code (2 atoms): 5 s on 16 vCPUs (AMD EPYC).", "RPBE single point, with a search for lower electronic states, in the DFT code, 5 runs (129 to 304 atoms): 27 to 50 s each on one H100.", "r²SCAN single point, with a search for lower electronic states, in the DFT code (303 atoms): 91 s on one H200.", "PBEsol single point, with a search for lower electronic states, in the DFT code, 2 runs (128 to 303 atoms): 22 to 64 s each on one H200.", "RPBE single point, with a search for lower electronic states, in the DFT code, 2 runs (128 to 303 atoms): 21 to 47 s each on one H200.", "r²SCAN relaxations of forms, paths and saddles in the DFT code, 2 runs (129 atoms): 376 to 406 s each on 8 vCPUs (AMD EPYC 9755).", "r²SCAN single point, with a search for lower electronic states, in the DFT code (128 atoms): 307 s on 16 vCPUs (AMD EPYC)."]}